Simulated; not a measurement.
{"subject": "Diffusion of N along the Σ5 (001) twist boundary of Cu (fcc)", "series": ["Solutes and the host's own atoms diffusing along the Σ5 (001) twist boundary of Cu (fcc), in which the moving element changes", "Diffusion of N along grain boundaries of Cu (fcc), in which the boundary changes", "Diffusion of N along the Σ5 (001) twist boundary of metals, in which the host changes"], "method": "Plane-wave PAW r²SCAN, at a cutoff of 510 eV, with no spin–orbit coupling, zero-point energy, tunnelling or entropy. The periodic cell has 150 sites and one defect, 8.0 Å from its images. Its size is fixed, as are the atoms at its second boundary, 14.6 Å away on one side and 12.8 Å on the other side. The perfect crystal's cell has 108 sites, and meshes that are about as dense. A learned potential proposed the defect's forms and the hops between them, some of several atoms at once, within about 4.5 Å of the boundary. An optimiser of ours then relaxed on r²SCAN's forces the forms that might be lowest, and the forms and saddles of the lowest routes, aiming at 0.03 eV/Å, on 6 k-points and with a Gaussian smearing of 0.25 eV. Those runs had no spin. Hops in which atoms pass from site to site in a ring round the cell were left out. Each relaxed hop was traced from end to end, in steps that move no atom by more than about 1 Å, so a short one may have no points but its ends and its top. No frequencies were calculated. Each energy is a single point on 33 k-points, with a search for lower electronic states, extrapolated from a smearing of 0.15 eV. There the program solves a few k-points and interpolates to the rest, and the search's trials take a coarser mesh. The other methods are such single points on r²SCAN's deciding structures, on 33 k-points, scaled to their own volume of Cu: PBEsol (480 eV, lengths × 0.9964) and RPBE (480 eV, lengths × 1.0269). Lengths, charges and moments are r²SCAN's. A route is a chain of hops that carries N on without end, at least partly along the named direction, and its migration barrier is its highest point over that defect's lowest form. Each activation energy counts from the lowest state in its own cell, so where the boundary binds the mover it can have a higher one than the crystal and still carry more. An activation energy adds the cost of forming that defect from the lowest state of N in the same cell, with the host's atoms taken from or given to the perfect crystal. N was made to travel only as an interstitial.", "known_errors": "In random cases without a gap, a second search, twice as hard and on another potential, changed the easiest direction's value by 0.03 eV on average (2% of the mean value), and by over 0.1 eV in 4 of 32, and the other direction's by 0.02 eV on average (1% of the mean value), and by over 0.1 eV in 3 of 32. In tests, mostly of metals' grain boundaries, a new search in a cell of about twice the area changed the easiest direction's value by 0.15 eV on average (8% of the mean value), and by over 0.1 eV in 7 of 12, and the other direction's by 0.13 eV on average (6% of the mean value), and by over 0.1 eV in 3 of 11. One ordered boundary or interface at 0 K isn't a real one, which is more disordered and has many routes.", "lab_check": "This sort missed its lab check, of activation energies in metals. Differences between guests in one metal were off by 0.41 eV, or 148% of their measured size. Differences between metals' self-diffusion were off by 0.50 eV, or 54% of their measured size. Most guests' measurements are of the triple product, which includes segregation, and were compared with the route's top over the guest in the perfect crystal. The median of three of our higher-energy boundaries stood for a polycrystal. Each was taken in its easiest direction, though a real polycrystal needs the harder ones too.", "clean_boundary": {"method": "r²SCAN", "crystal": "fcc", "sigma": 5, "disorientation_deg": 36.87, "energy_J_m2": 0.824, "excess_volume_A": 0.3, "work_of_separation_J_m2": 2.66, "roomiest_hole_radius_A": 1.87, "roomiest_hole_radius_in_the_bulk_A": 1.79, "repeat_in_coincidence_cells": 1, "found_by": "A search of 11,328 trials on interatomic potentials, ranked by the learned PET-MAD, varied the grains' slide, the boundary's number of atoms and its repeat, at the crystal's composition. r²SCAN relaxed the lowest candidates, and this is the lowest of those that ended soundly, or the simplest that ties with it. Another form lies within 3% of its energy."}, "doubts": ["Some of these results are doubtful; see the notes after them."], "in_the_perfect_crystal": [{"defect": "N on a site", "searched": {"PET-MAD": {"starts": 5, "forms": 1}, "r²SCAN": {"forms": 1}}, "forms": [{"form": "A", "N": {"neighbours_A": {"Cu": [1.88, 1.89, 1.89, 1.89, 1.98]}, "next_atom_beyond_those_A": 3.03, "Voronoi_volume_A3": 9.6, "from_the_nearest_Cu_site_A": 1.63, "Bader_charge_e": -1.16}, "over_the_lowest_form_eV": {"r²SCAN": 0.0}}], "lowest_form_over_the_lowest_state_of_N_here_eV": {"r²SCAN": 0.8, "PBEsol": 0.87, "RPBE": 0.69}}, {"defect": "N as an interstitial", "searched": {"PET-MAD": {"starts": 23, "forms": 2, "paths": 8}, "r²SCAN": {"forms": 2, "paths": 1, "further_tops_looked_at": 3}}, "forms": [{"form": "A", "N": {"neighbours_A": {"Cu": [1.91, 1.91, 1.91, 1.91, 1.91, 1.92]}, "next_atom_beyond_those_A": 3.14, "Voronoi_volume_A3": 7.0, "Bader_charge_e": -1.26}, "over_the_lowest_form_eV": {"r²SCAN": 0.0}}, {"form": "B", "N": {"neighbours_A": {"Cu": [1.81, 1.81, 1.81, 1.82]}, "next_atom_beyond_those_A": 2.98, "Voronoi_volume_A3": 8.7, "Bader_charge_e": -1.09}, "over_the_lowest_form_eV": {"r²SCAN": 1.08}}], "lowest_form_over_the_lowest_state_of_N_here_eV": {"r²SCAN": 0.0, "PBEsol": 0.0, "RPBE": 0.0}, "main_hops": [{"hop": 1, "between_forms": ["A", "B"], "atoms_that_move_A": [["N", 1.55]], "N_at_the_top": {"neighbours_A": {"Cu": [1.81, 1.81, 1.81, 1.82]}, "next_atom_beyond_those_A": 2.98, "Voronoi_volume_A3": 8.7, "Bader_charge_e": -1.09}, "top": "Its higher end, as no barrier was found between the two.", "top_over_its_two_ends_eV": {"r²SCAN": [1.08, 0.0]}, "top_over_the_lowest_form_eV": {"r²SCAN": 1.08}}], "lowest_route_in_any_direction": {"hops_in_a_repeat": 2, "repeat_A": 2.53, "highest_hop": 1, "migration_barrier_eV": {"r²SCAN": 1.08, "PBEsol": 1.08, "RPBE": 0.86}}}], "at_the_boundary": [{"defect": "N on a site", "searched": {"PET-MAD": {"starts": 36, "forms": 24}, "r²SCAN": {"forms": 5}}, "forms": [{"form": "A", "N": {"height_A": 2.32, "neighbours_A": {"Cu": [1.92, 1.93, 1.95, 1.95, 1.95, 2.28]}, "next_atom_beyond_those_A": 2.95, "Voronoi_volume_A3": 8.7, "from_the_nearest_Cu_site_A": 1.25, "Bader_charge_e": -1.2}, "host_atoms_well_off_their_sites": 3, "over_the_lowest_form_eV": {"r²SCAN": 0.0}}, {"form": "B", "N": {"height_A": 2.34, "neighbours_A": {"Cu": [1.91, 1.94, 1.95, 1.95, 2.05, 2.19]}, "next_atom_beyond_those_A": 3.02, "Voronoi_volume_A3": 8.8, "from_the_nearest_Cu_site_A": 1.29, "Bader_charge_e": -1.2}, "host_atoms_well_off_their_sites": 4, "over_the_lowest_form_eV": {"r²SCAN": 0.07}}], "lowest_form_over_the_lowest_state_of_N_here_eV": {"r²SCAN": 0.65, "PBEsol": 0.76, "RPBE": 0.52}}, {"defect": "N as an interstitial", "searched": {"PET-MAD": {"starts": 138, "forms": 56, "paths": 863}, "r²SCAN": {"forms": 24, "paths": 15, "further_tops_looked_at": 44}}, "forms": [{"form": "A", "N": {"height_A": 1.45, "neighbours_A": {"Cu": [1.97, 1.97, 1.99, 2.01, 2.04, 2.05]}, "next_atom_beyond_those_A": 2.56, "Voronoi_volume_A3": 8.1, "Bader_charge_e": -1.22}, "host_atoms_well_off_their_sites": 8, "over_the_lowest_form_eV": {"r²SCAN": 0.0}}, {"form": "B", "N": {"height_A": 0.32, "neighbours_A": {"Cu": [1.97, 1.97, 1.99, 2.01, 2.05, 2.05]}, "next_atom_beyond_those_A": 2.55, "Voronoi_volume_A3": 8.1, "Bader_charge_e": -1.21}, "over_the_lowest_form_eV": {"r²SCAN": 0.01}}, {"form": "C", "N": {"height_A": 1.45, "neighbours_A": {"Cu": [1.97, 1.98, 1.99, 2.01, 2.04, 2.05]}, "next_atom_beyond_those_A": 2.56, "Voronoi_volume_A3": 8.1, "Bader_charge_e": -1.22}, "host_atoms_well_off_their_sites": 8, "over_the_lowest_form_eV": {"r²SCAN": 0.01}}, {"form": "D", "N": {"height_A": 0.31, "neighbours_A": {"Cu": [1.97, 1.98, 1.99, 2.0, 2.04, 2.05]}, "next_atom_beyond_those_A": 2.56, "Voronoi_volume_A3": 8.1, "Bader_charge_e": -1.22}, "over_the_lowest_form_eV": {"r²SCAN": 0.02}}, {"form": "E", "N": {"height_A": 0.33, "neighbours_A": {"Cu": [1.97, 1.98, 1.99, 2.01, 2.05, 2.05]}, "next_atom_beyond_those_A": 2.56, "Voronoi_volume_A3": 8.1, "Bader_charge_e": -1.21}, "over_the_lowest_form_eV": {"r²SCAN": 0.02}}, {"form": "F", "N": {"height_A": 2.11, "neighbours_A": {"Cu": [1.95, 1.96, 1.98, 1.99, 2.05, 2.05]}, "next_atom_beyond_those_A": 2.54, "Voronoi_volume_A3": 8.1, "Bader_charge_e": -1.21}, "host_atoms_well_off_their_sites": 4, "over_the_lowest_form_eV": {"r²SCAN": 0.04}}, {"form": "G", "N": {"height_A": 0.33, "neighbours_A": {"Cu": [1.95, 1.96, 1.98, 1.99, 2.04, 2.05]}, "next_atom_beyond_those_A": 2.56, "Voronoi_volume_A3": 8.1, "Bader_charge_e": -1.21}, "host_atoms_well_off_their_sites": 4, "over_the_lowest_form_eV": {"r²SCAN": 0.04}}, {"form": "H", "N": {"height_A": 2.12, "neighbours_A": {"Cu": [1.95, 1.96, 1.98, 1.99, 2.04, 2.05]}, "next_atom_beyond_those_A": 2.55, "Voronoi_volume_A3": 8.1, "Bader_charge_e": -1.21}, "host_atoms_well_off_their_sites": 4, "over_the_lowest_form_eV": {"r²SCAN": 0.05}}, {"form": "I", "N": {"height_A": 0.32, "neighbours_A": {"Cu": [1.95, 1.96, 1.98, 1.99, 2.04, 2.05]}, "next_atom_beyond_those_A": 2.55, "Voronoi_volume_A3": 8.1, "Bader_charge_e": -1.21}, "host_atoms_well_off_their_sites": 4, "over_the_lowest_form_eV": {"r²SCAN": 0.06}}, {"form": "J", "N": {"height_A": 0.77, "neighbours_A": {"Cu": [1.96, 1.98, 2.0, 2.04, 2.06, 2.09]}, "next_atom_beyond_those_A": 2.72, "Voronoi_volume_A3": 8.5, "Bader_charge_e": -1.17}, "host_atoms_well_off_their_sites": 4, "over_the_lowest_form_eV": {"r²SCAN": 0.33}}, {"form": "K", "N": {"height_A": 0.77, "neighbours_A": {"Cu": [1.96, 1.98, 2.0, 2.03, 2.06, 2.09]}, "next_atom_beyond_those_A": 2.72, "Voronoi_volume_A3": 8.4, "Bader_charge_e": -1.17}, "host_atoms_well_off_their_sites": 4, "over_the_lowest_form_eV": {"r²SCAN": 0.33}}, {"form": "L", "N": {"height_A": 0.77, "neighbours_A": {"Cu": [1.96, 1.98, 1.99, 2.05, 2.05, 2.09]}, "next_atom_beyond_those_A": 2.7, "Voronoi_volume_A3": 8.4, "Bader_charge_e": -1.17}, "host_atoms_well_off_their_sites": 4, "over_the_lowest_form_eV": {"r²SCAN": 0.34}}, {"form": "M", "N": {"height_A": 1.02, "neighbours_A": {"Cu": [1.96, 1.98, 1.99, 2.03, 2.06, 2.08]}, "next_atom_beyond_those_A": 2.73, "Voronoi_volume_A3": 8.4, "Bader_charge_e": -1.17}, "host_atoms_well_off_their_sites": 4, "over_the_lowest_form_eV": {"r²SCAN": 0.35}}], "lowest_form_over_the_lowest_state_of_N_here_eV": {"r²SCAN": 0.0, "PBEsol": 0.0, "RPBE": 0.0}, "main_hops": [{"hop": 1, "between_forms": ["M", "I"], "atoms_that_move_A": [["N", 2.06]], "N_at_the_top": {"height_A": 0.91, "neighbours_A": {"Cu": [1.98, 2.0, 2.0, 2.0, 2.01, 2.34, 2.36]}, "next_atom_beyond_those_A": 2.96, "Voronoi_volume_A3": 8.5, "Bader_charge_e": -1.17}, "top_over_its_two_ends_eV": {"r²SCAN": [0.03, 0.32]}, "top_over_the_lowest_form_eV": {"r²SCAN": 0.38}}, {"hop": 2, "between_forms": ["J", "E"], "atoms_that_move_A": [["N", 1.46], ["Cu", 1.12], ["Cu", 1.07], ["Cu", 1.03], ["Cu", 1.01]], "N_at_the_top": {"height_A": 0.79, "neighbours_A": {"Cu": [1.99, 1.99, 2.0, 2.0, 2.0, 2.03]}, "next_atom_beyond_those_A": 2.74, "Voronoi_volume_A3": 8.4, "Bader_charge_e": -1.18}, "top_over_its_two_ends_eV": {"r²SCAN": [0.1, 0.4]}, "top_over_the_lowest_form_eV": {"r²SCAN": 0.42}}, {"hop": 3, "between_forms": ["D", "K"], "atoms_that_move_A": [["Cu", 1.12], ["Cu", 1.1], ["Cu", 1.03], ["Cu", 0.99]], "Cu_at_the_top": {"height_A": 0.75, "neighbours_A": {"N": [2.0], "Cu": [2.37, 2.41, 2.42, 2.47, 2.48, 2.57, 2.59, 2.71]}, "next_atom_beyond_those_A": 2.74, "Voronoi_volume_A3": 11.4, "Bader_charge_e": 0.18}, "top_over_its_two_ends_eV": {"r²SCAN": [0.4, 0.09]}, "top_over_the_lowest_form_eV": {"r²SCAN": 0.42}}, {"hop": 4, "between_forms": ["L", "B"], "atoms_that_move_A": [["N", 1.46], ["Cu", 1.09], ["Cu", 1.07], ["Cu", 1.04], ["Cu", 1.0]], "N_at_the_top": {"height_A": 0.8, "neighbours_A": {"Cu": [1.98, 1.99, 1.99, 2.0, 2.0, 2.04]}, "next_atom_beyond_those_A": 2.73, "Voronoi_volume_A3": 8.4, "Bader_charge_e": -1.18}, "top_over_its_two_ends_eV": {"r²SCAN": [0.09, 0.42]}, "top_over_the_lowest_form_eV": {"r²SCAN": 0.43}}, {"hop": 5, "between_forms": ["C", "G"], "atoms_that_move_A": [["N", 2.41], ["Cu", 1.22], ["Cu", 1.17], ["Cu", 1.12], ["Cu", 1.12]], "N_at_the_top": {"height_A": 0.77, "neighbours_A": {"Cu": [1.93, 1.94, 1.99, 2.01, 2.09]}, "next_atom_beyond_those_A": 2.46, "Voronoi_volume_A3": 8.9, "Bader_charge_e": -1.16}, "top_over_its_two_ends_eV": {"r²SCAN": [0.46, 0.43]}, "top_over_the_lowest_form_eV": {"r²SCAN": 0.47}}, {"hop": 6, "between_forms": ["E", "H"], "atoms_that_move_A": [["N", 2.42], ["Cu", 1.22], ["Cu", 1.15], ["Cu", 1.13], ["Cu", 1.1]], "N_at_the_top": {"height_A": 1.06, "neighbours_A": {"Cu": [1.93, 1.93, 2.0, 2.01, 2.11]}, "next_atom_beyond_those_A": 2.39, "Voronoi_volume_A3": 8.8, "Bader_charge_e": -1.16}, "top_over_its_two_ends_eV": {"r²SCAN": [0.46, 0.43]}, "top_over_the_lowest_form_eV": {"r²SCAN": 0.48}}, {"hop": 7, "between_forms": ["J", "D"], "atoms_that_move_A": [["N", 2.29], ["Cu", 1.11], ["Cu", 1.08], ["Cu", 1.0], ["Cu", 0.94]], "N_at_the_top": {"height_A": 0.98, "neighbours_A": {"Cu": [1.93, 1.94, 1.99, 2.01, 2.08]}, "next_atom_beyond_those_A": 2.49, "Voronoi_volume_A3": 8.9, "Bader_charge_e": -1.16}, "top_over_its_two_ends_eV": {"r²SCAN": [0.16, 0.46]}, "top_over_the_lowest_form_eV": {"r²SCAN": 0.48}}, {"hop": 8, "between_forms": ["L", "D"], "atoms_that_move_A": [["N", 2.77], ["Cu", 1.16], ["Cu", 1.08], ["Cu", 1.05], ["Cu", 0.96]], "N_at_the_top": {"height_A": 1.03, "neighbours_A": {"Cu": [1.93, 1.94, 2.0, 2.01, 2.09]}, "next_atom_beyond_those_A": 2.44, "Voronoi_volume_A3": 8.8, "Bader_charge_e": -1.16}, "top_over_its_two_ends_eV": {"r²SCAN": [0.15, 0.47]}, "top_over_the_lowest_form_eV": {"r²SCAN": 0.49}}], "lowest_route_along_[310]": {"hops_in_a_repeat": 6, "repeat_A": {"[310]": 5.65, "[-130]": 0.0}, "highest_hop": 7, "migration_barrier_eV": {"r²SCAN": 0.48, "PBEsol": 0.49, "RPBE": 0.42}}, "lowest_route_along_[-130]": {"highest_hop": 8, "migration_barrier_eV": {"r²SCAN": 0.49, "PBEsol": 0.5, "RPBE": 0.43}}}], "result": {"in the perfect crystal": {"carried_in_r²SCAN_by": "N as an interstitial", "activation_energy_eV": {"r²SCAN": 1.08, "PBEsol": 1.08, "RPBE": 0.86}}, "along [310]": {"carried_in_r²SCAN_by": "N as an interstitial", "activation_energy_eV": {"r²SCAN": 0.48, "PBEsol": 0.49, "RPBE": 0.42}}, "along [-130]": {"carried_in_r²SCAN_by": "N as an interstitial", "activation_energy_eV": {"r²SCAN": 0.49, "PBEsol": 0.5, "RPBE": 0.43}}, "segregation_energy_eV_negative_if_bound": {"r²SCAN": -0.66, "PBEsol": -0.67, "RPBE": -0.49}, "easiest_top_over_the_lowest_state_in_the_perfect_crystal_eV": {"r²SCAN": -0.18, "PBEsol": -0.18, "RPBE": -0.07}, "easiest_direction_less_the_perfect_crystal_eV": {"r²SCAN": -0.6, "PBEsol": -0.59, "RPBE": -0.44}, "agreement": "The methods agree on the sign. In r²SCAN, PBEsol and RPBE the activation energy is lower along the boundary. They span 0.16 eV, or 27% of the largest.", "with_the_segregation_energy_counted": {"about": "That difference plus the segregation energy is the change in the activation energy of the flux of N, while it's dilute and in equilibrium with the perfect crystal. A strongly bound one soon fills its sites, and then gains less.", "easiest_direction_less_the_perfect_crystal_eV": {"r²SCAN": -1.26, "PBEsol": -1.26, "RPBE": -0.93}, "agreement": "The methods agree on the sign. In r²SCAN, PBEsol and RPBE that flux has a lower activation energy along the boundary. They span 0.33 eV, or 26% of the largest."}, "log10_rates": {"about": "The common logarithm of (kT/h) exp(−E/kT), per second, with that activation energy as E. The prefactor is assumed, and entropies and correlation are left out, so it may be off by a few powers of ten.", "at_100_C": {"easiest direction": {"r²SCAN": 6.4, "PBEsol": 6.3, "RPBE": 7.2, "spread": 0.9}, "perfect crystal": {"r²SCAN": -1.7, "PBEsol": -1.7, "RPBE": 1.3, "spread": 3.0}}, "at_400_C": {"easiest direction": {"r²SCAN": 9.6, "PBEsol": 9.5, "RPBE": 10.0, "spread": 0.5}, "perfect crystal": {"r²SCAN": 5.1, "PBEsol": 5.1, "RPBE": 6.7, "spread": 1.6}}}}, "structures": {"of": "N as an interstitial, at the boundary, relaxed in r²SCAN", "cell_A": [[5.6536, 5.6536, 0.0], [-5.6536, 5.6536, 0.0], [-2.8221, -0.5261, 27.4167]], "boundary_at_z_A": 13.71, "symbols": "Cu Cu Cu Cu Cu Cu Cu Cu Cu Cu Cu Cu Cu Cu Cu Cu Cu Cu Cu Cu Cu Cu Cu Cu Cu Cu Cu Cu Cu Cu Cu Cu Cu Cu Cu Cu Cu Cu Cu Cu Cu Cu Cu Cu Cu Cu Cu Cu Cu Cu Cu Cu Cu Cu Cu Cu Cu Cu Cu Cu Cu Cu Cu Cu Cu Cu Cu Cu Cu Cu Cu Cu Cu Cu Cu Cu Cu Cu Cu Cu Cu Cu Cu Cu Cu Cu Cu Cu Cu Cu Cu Cu Cu Cu Cu Cu Cu Cu Cu Cu Cu Cu Cu Cu Cu Cu Cu Cu Cu Cu Cu Cu Cu Cu Cu Cu Cu Cu Cu Cu Cu Cu Cu Cu Cu Cu Cu Cu Cu Cu Cu Cu Cu Cu Cu Cu Cu Cu Cu Cu Cu Cu Cu Cu Cu Cu Cu Cu Cu Cu N", "lowest_form_A": [[1.96, 0.35, 0.18], [5.44, 4.82, 0.18], [0.78, 2.52, 0.18], [4.26, 1.34, 0.19], [-1.39, 2.63, 25.44], [-0.22, 4.8, 25.44], [0.78, 1.45, 25.44], [1.96, 3.62, 25.45], [-2.54, 0.31, 25.66], [0.28, 3.14, 27.38], [1.96, 6.0, 0.18], [5.44, 10.48, 0.18], [0.78, 8.18, 0.18], [4.26, 7.0, 0.19], [-1.39, 8.29, 25.44], [-0.22, 10.46, 25.44], [0.78, 7.11, 25.44], [1.96, 9.28, 25.45], [-2.54, 5.96, 25.66], [0.28, 8.8, 27.38], [1.43, 4.23, 1.92], [2.54, 2.0, 1.92], [3.66, 5.34, 1.91], [4.77, 3.12, 1.92], [0.28, 0.84, 1.98], [-0.3, 4.79, 3.72], [4.22, 1.41, 3.71], [0.83, 2.54, 3.72], [1.97, 0.27, 3.71], [3.09, 3.67, 3.72], [0.26, 0.84, 5.49], [2.52, 1.97, 5.51], [4.78, 3.1, 5.5], [1.39, 4.23, 5.5], [3.65, 5.36, 5.51], [4.22, 1.39, 7.29], [1.95, 0.27, 7.29], [0.8, 2.52, 7.28], [3.08, 3.66, 7.28], [-0.32, 4.78, 7.28], [2.51, 1.96, 9.03], [3.67, 5.33, 9.06], [1.34, 4.2, 9.07], [-0.89, 3.11, 9.12], [0.23, 0.81, 9.1], [-0.33, 4.79, 11.06], [3.02, 3.59, 10.82], [0.8, 2.46, 10.86], [2.01, 0.33, 10.83], [4.19, 1.44, 10.83], [1.42, 5.37, 13.04], [0.29, 3.19, 13.04], [-0.66, 0.87, 13.01], [3.74, 4.27, 13.01], [2.56, 1.97, 12.79], [-0.24, 4.86, 14.82], [0.92, 1.45, 14.76], [2.02, 3.68, 14.78], [3.15, 0.34, 14.77], [-1.38, 2.58, 14.78], [1.46, -0.25, 16.57], [0.32, 3.14, 16.57], [-0.8, 0.89, 16.57], [3.7, 4.27, 16.57], [2.58, 2.01, 16.58], [3.14, 0.31, 18.36], [0.88, 1.44, 18.36], [2.0, 3.71, 18.36], [-1.38, 2.58, 18.36], [-0.25, 4.84, 18.34], [2.56, 2.01, 20.14], [-1.95, 4.27, 20.13], [1.44, -0.26, 20.13], [-0.82, 0.88, 20.14], [0.3, 3.14, 20.14], [3.12, 0.31, 21.91], [2.0, 3.7, 21.92], [0.86, 1.43, 21.92], [-1.41, 2.57, 21.92], [-0.27, 4.84, 21.92], [0.29, 3.13, 23.65], [-0.86, 0.86, 23.71], [-1.98, 4.29, 23.71], [1.45, -0.25, 23.72], [2.56, 1.98, 23.71], [1.43, 9.88, 1.92], [2.54, 7.65, 1.92], [3.66, 10.99, 1.92], [4.77, 8.77, 1.92], [0.28, 6.5, 1.98], [-0.3, 10.44, 3.71], [4.22, 7.06, 3.71], [0.84, 8.2, 3.72], [1.97, 5.93, 3.72], [3.09, 9.32, 3.72], [0.26, 6.49, 5.5], [2.52, 7.62, 5.51], [4.78, 8.75, 5.5], [1.39, 9.88, 5.5], [3.65, 11.02, 5.5], [4.22, 7.06, 7.29], [1.94, 5.91, 7.29], [0.81, 8.18, 7.29], [3.08, 9.32, 7.29], [-0.31, 10.45, 7.28], [2.5, 7.63, 9.03], [3.66, 11.0, 9.09], [1.36, 9.9, 9.09], [-0.87, 8.77, 9.09], [0.23, 6.45, 9.08], [-0.22, 10.4, 11.03], [2.99, 9.34, 10.86], [0.82, 8.11, 10.84], [1.94, 5.9, 10.74], [4.16, 7.11, 10.82], [1.47, 10.96, 13.02], [0.26, 8.82, 13.04], [-0.75, 6.53, 13.01], [3.76, 10.01, 13.02], [2.54, 7.79, 12.88], [-0.24, 10.49, 14.83], [0.9, 7.12, 14.79], [2.04, 9.35, 14.79], [3.15, 5.99, 14.82], [-1.41, 8.22, 14.75], [1.45, 5.41, 16.57], [0.31, 8.79, 16.57], [-0.82, 6.55, 16.57], [3.71, 9.93, 16.57], [2.58, 7.67, 16.58], [3.14, 5.97, 18.35], [0.88, 7.1, 18.36], [2.01, 9.36, 18.35], [-1.38, 8.23, 18.36], [-0.25, 10.49, 18.35], [2.57, 7.66, 20.13], [-1.95, 9.93, 20.14], [1.44, 5.4, 20.13], [-0.82, 6.53, 20.13], [0.3, 8.79, 20.14], [3.12, 5.96, 21.91], [2.0, 9.36, 21.92], [0.86, 7.08, 21.92], [-1.4, 8.22, 21.92], [-0.27, 10.49, 21.92], [0.29, 8.78, 23.65], [-0.86, 6.52, 23.71], [-1.98, 9.94, 23.72], [1.45, 5.4, 23.72], [2.56, 7.63, 23.72], [3.19, -5.28, 12.26]], "top_of_the_easiest_route_A": [[1.96, 0.35, 0.18], [5.44, 4.82, 0.18], [0.78, 2.52, 0.18], [4.26, 1.34, 0.19], [-1.39, 2.63, 25.44], [-0.22, 4.8, 25.44], [0.78, 1.45, 25.44], [1.96, 3.62, 25.45], [-2.54, 0.31, 25.66], [0.28, 3.14, 27.38], [1.96, 6.0, 0.18], [5.44, 10.48, 0.18], [0.78, 8.18, 0.18], [4.26, 7.0, 0.19], [-1.39, 8.29, 25.44], [-0.22, 10.46, 25.44], [0.78, 7.11, 25.44], [1.96, 9.28, 25.45], [-2.54, 5.96, 25.66], [0.28, 8.8, 27.38], [1.44, 4.22, 1.92], [2.56, 2.0, 1.92], [3.67, 5.34, 1.92], [4.78, 3.11, 1.92], [0.29, 0.84, 1.98], [-0.28, 4.78, 3.72], [4.24, 1.4, 3.72], [0.85, 2.54, 3.72], [1.99, 0.27, 3.72], [3.11, 3.66, 3.73], [0.29, 0.83, 5.5], [2.55, 1.96, 5.51], [4.82, 3.08, 5.51], [1.42, 4.22, 5.51], [3.68, 5.35, 5.51], [4.26, 1.39, 7.29], [1.98, 0.26, 7.29], [0.85, 2.52, 7.3], [3.12, 3.65, 7.29], [-0.27, 4.78, 7.31], [2.55, 1.94, 9.06], [3.69, 5.32, 9.1], [1.44, 4.2, 9.08], [-0.86, 3.07, 9.08], [0.27, 0.81, 9.11], [-0.27, 4.77, 10.8], [3.09, 3.55, 10.85], [0.82, 2.48, 10.87], [2.01, 0.35, 10.89], [4.31, 1.44, 10.93], [1.3, 4.1, 12.6], [-0.88, 3.17, 12.63], [0.02, 0.82, 12.71], [3.68, 4.51, 12.96], [2.55, 1.95, 12.85], [-0.3, 4.84, 14.6], [0.88, 1.54, 14.81], [2.0, 3.74, 14.81], [3.01, 0.3, 14.79], [-1.41, 2.6, 14.87], [1.39, -0.24, 16.58], [0.28, 3.19, 16.56], [-0.84, 0.88, 16.55], [3.67, 4.33, 16.53], [2.54, 2.03, 16.61], [3.1, 0.32, 18.36], [0.83, 1.46, 18.36], [1.97, 3.73, 18.34], [-1.41, 2.59, 18.35], [-0.29, 4.85, 18.35], [2.53, 2.02, 20.13], [-1.98, 4.28, 20.13], [1.4, -0.25, 20.13], [-0.86, 0.89, 20.13], [0.28, 3.15, 20.14], [3.1, 0.31, 21.91], [1.98, 3.71, 21.92], [0.84, 1.44, 21.92], [-1.43, 2.58, 21.92], [-0.29, 4.85, 21.92], [0.28, 3.14, 23.65], [-0.88, 0.86, 23.71], [-1.99, 4.29, 23.71], [1.44, -0.25, 23.71], [2.55, 1.98, 23.71], [1.44, 9.88, 1.92], [2.56, 7.65, 1.92], [3.67, 10.99, 1.92], [4.78, 8.77, 1.92], [0.29, 6.49, 1.98], [-0.28, 10.44, 3.72], [4.24, 7.06, 3.72], [0.86, 8.19, 3.72], [1.99, 5.92, 3.72], [3.12, 9.31, 3.73], [0.29, 6.48, 5.5], [2.55, 7.61, 5.51], [4.81, 8.75, 5.52], [1.42, 9.88, 5.51], [3.68, 11.01, 5.51], [4.25, 7.03, 7.29], [1.99, 5.9, 7.29], [0.86, 8.17, 7.3], [3.12, 9.32, 7.3], [-0.27, 10.43, 7.29], [2.57, 7.59, 9.06], [3.68, 11.03, 9.09], [1.42, 9.89, 9.09], [-0.83, 8.72, 9.08], [0.32, 6.47, 9.09], [-0.26, 10.34, 10.92], [3.09, 9.37, 10.87], [0.94, 8.13, 10.83], [2.06, 5.85, 10.94], [4.18, 7.07, 10.88], [1.54, 10.24, 12.76], [-0.19, 8.6, 12.88], [0.35, 6.31, 12.62], [3.8, 11.04, 12.62], [2.38, 7.86, 12.88], [-0.21, 10.48, 14.72], [0.78, 7.17, 14.81], [2.0, 9.31, 14.88], [3.06, 6.09, 14.68], [-1.52, 8.21, 14.79], [1.39, 5.43, 16.52], [0.23, 8.81, 16.58], [-0.88, 6.52, 16.53], [3.68, 9.95, 16.57], [2.53, 7.65, 16.6], [3.1, 5.97, 18.35], [0.82, 7.1, 18.35], [1.96, 9.36, 18.34], [-1.43, 8.25, 18.35], [-0.3, 10.5, 18.36], [2.53, 7.67, 20.12], [-1.99, 9.93, 20.13], [1.4, 5.41, 20.14], [-0.86, 6.54, 20.14], [0.28, 8.8, 20.14], [3.1, 5.97, 21.91], [1.98, 9.36, 21.92], [0.84, 7.09, 21.92], [-1.43, 8.23, 21.92], [-0.29, 10.5, 21.92], [0.28, 8.79, 23.65], [-0.88, 6.52, 23.71], [-1.99, 9.94, 23.72], [1.44, 5.41, 23.71], [2.55, 7.63, 23.71], [3.69, 6.44, 12.73]]}, "notes_on_the_results": {"doubts": ["For N as an interstitial, at the boundary: its highest hop along [310] moves 5 atoms at once, by 6.4 Å in all, in a cell only 8.0 Å wide, so its barrier may depend on that width.", "For N as an interstitial, at the boundary: its highest hop along [-130] moves 5 atoms at once, by 7.0 Å in all, in a cell only 8.0 Å wide, so its barrier may depend on that width."]}, "run_times": ["search for forms and paths on the learned potential PET-MAD, 16 runs (108 to 151 atoms): 2 to 1,906 s each on 8 vCPUs (AMD EPYC, Intel Xeon).", "search for forms and paths on the learned potential PET-MAD (151 atoms): 6,316 s on 16 vCPUs (AMD EPYC).", "force constants on the learned potential PET-MAD, from which DFT's optimiser starts, 20 runs (150 to 151 atoms): 45 to 202 s each on 8 vCPUs (AMD EPYC, Intel Xeon).", "r²SCAN relaxations of forms, paths and saddles in the DFT code, 23 runs (150 to 151 atoms): 11 to 117 s each on one H100.", "r²SCAN single point, with a search for lower electronic states, in the DFT code, 27 runs (108 to 151 atoms): 39 to 74 s each on one H100.", "PBEsol stresses of the perfect crystal, for its lattice, in the DFT code (1 atoms): 4 s on 16 vCPUs (AMD EPYC).", "PBEsol single point, with a search for lower electronic states, in the DFT code, 12 runs (108 to 151 atoms): 23 to 38 s each on one H100.", "RPBE stresses of the perfect crystal, for its lattice, in the DFT code (1 atoms): 5 s on 16 vCPUs (AMD EPYC).", "RPBE single point, with a search for lower electronic states, in the DFT code, 12 runs (108 to 151 atoms): 25 to 35 s each on one H100.", "r²SCAN single point, with a search for lower electronic states, in the DFT code, 2 runs (108 to 150 atoms): 481 to 1,006 s each on 16 vCPUs (AMD EPYC).", "r²SCAN relaxations of forms, paths and saddles in the DFT code, 5 runs (108 to 109 atoms): 190 to 2,265 s each on 8 vCPUs (AMD EPYC 9755)."]}